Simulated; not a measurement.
{"series": "Ordered monolayers: R–NH₂ → RNH₂*; bare monoclinic ZrO₂(-111); 4.51 molecules per nm²", "what_changes": "the tail", "about": "These values are gathered from the members' own records, and the series may have further members that aren't given here. A pair of members is compared in the methods that have both. The methods disagree on it if two put it in opposite orders, each by more than any stated margin, and it's otherwise too close to tell if one is within that margin. Signs are counted likewise. A percentage is null where the mean size is within the margin. Agreement between methods doesn't show that they're right.", "quantities": [{"quantity": "the energy of the equation, per molecule, in eV", "methods_and_checks": ["Plane-wave PAW DFT in VASP 6.6.1, at 0 K with no vibrations. rev-vdW-DF2 relaxed the structures, and r²SCAN+rVV10, optB88-vdW and BEEF-vdW are single points on those. These calculations missed our marks against measured monolayers, as their changes of work function are off by 69 to 87%, mostly too negative, and their energies are unchecked. A second, harder search of 55 random layers found a packing over 0.1 eV lower for 3 of them, by up to 0.3 eV (16%). It moved their changes of work function, which depend strongly on the packing, by about 0.14 eV (12%) on average, and by up to 1.6 eV."], "members": [{"member": "R = butyl", "rev-vdW-DF2": -1.3, "r²SCAN+rVV10": -1.4, "optB88-vdW": -1.48, "BEEF-vdW": -0.92}, {"member": "R = phenyl", "rev-vdW-DF2": -1.19, "r²SCAN+rVV10": -1.32, "optB88-vdW": -1.4, "BEEF-vdW": -0.77}, {"member": "R = octyl", "rev-vdW-DF2": -1.55, "r²SCAN+rVV10": -1.66, "optB88-vdW": -1.86, "BEEF-vdW": -1.05}, {"member": "R = dodecyl", "rev-vdW-DF2": -1.87, "r²SCAN+rVV10": -1.99, "optB88-vdW": -2.34, "BEEF-vdW": -1.26}, {"member": "R = octadecyl", "rev-vdW-DF2": -2.39, "r²SCAN+rVV10": -2.54, "optB88-vdW": -3.09, "BEEF-vdW": -1.61}], "agreement": {"margin": 0.1, "all methods": {"on_each_member's_sign": {"agree": 5, "disagree": 0}, "on_each_pair's_order": {"agree": 9, "disagree": 0, "too_close_to_tell": 1}}, "r²SCAN+rVV10 against rev-vdW-DF2": {"on_each_member's_sign": {"agree": 5, "disagree": 0}, "on_each_pair's_order": {"agree": 9, "disagree": 0, "too_close_to_tell": 1}, "mean_difference": -0.122, "mean_absolute_difference_as_percent_of_the_mean_size": 7.3, "mean_absolute_difference_in_changes_between_members_as_percent_of_their_mean_size": 4.0}, "optB88-vdW against rev-vdW-DF2": {"on_each_member's_sign": {"agree": 5, "disagree": 0}, "on_each_pair's_order": {"agree": 9, "disagree": 0, "too_close_to_tell": 1}, "mean_difference": -0.374, "mean_absolute_difference_as_percent_of_the_mean_size": 22.5, "mean_absolute_difference_in_changes_between_members_as_percent_of_their_mean_size": 43.8}, "BEEF-vdW against rev-vdW-DF2": {"on_each_member's_sign": {"agree": 5, "disagree": 0}, "on_each_pair's_order": {"agree": 10, "disagree": 0}, "mean_difference": 0.538, "mean_absolute_difference_as_percent_of_the_mean_size": 32.4, "mean_absolute_difference_in_changes_between_members_as_percent_of_their_mean_size": 33.3}}}, {"quantity": "the change of work function, in eV", "methods_and_checks": ["Plane-wave PAW DFT in VASP 6.6.1, at 0 K with no vibrations. rev-vdW-DF2 relaxed the structures, and r²SCAN+rVV10, optB88-vdW and BEEF-vdW are single points on those. These calculations missed our marks against measured monolayers, as their changes of work function are off by 69 to 87%, mostly too negative, and their energies are unchecked. A second, harder search of 55 random layers found a packing over 0.1 eV lower for 3 of them, by up to 0.3 eV (16%). It moved their changes of work function, which depend strongly on the packing, by about 0.14 eV (12%) on average, and by up to 1.6 eV."], "members": [{"member": "R = butyl", "rev-vdW-DF2": -2.51, "r²SCAN+rVV10": -2.51, "optB88-vdW": -2.52, "BEEF-vdW": -2.47}, {"member": "R = phenyl", "rev-vdW-DF2": -1.62, "r²SCAN+rVV10": -1.6, "optB88-vdW": -1.63, "BEEF-vdW": -1.6}, {"member": "R = octyl", "rev-vdW-DF2": -2.47, "r²SCAN+rVV10": -2.48, "optB88-vdW": -2.48, "BEEF-vdW": -2.44}, {"member": "R = dodecyl", "rev-vdW-DF2": -2.38, "r²SCAN+rVV10": -2.39, "optB88-vdW": -2.39, "BEEF-vdW": -2.36}, {"member": "R = octadecyl", "rev-vdW-DF2": -2.45, "r²SCAN+rVV10": -2.45, "optB88-vdW": -2.46, "BEEF-vdW": -2.43}], "agreement": {"margin": 0.3, "all methods": {"on_each_member's_sign": {"agree": 5, "disagree": 0}, "on_each_pair's_order": {"agree": 4, "disagree": 0, "too_close_to_tell": 6}}, "r²SCAN+rVV10 against rev-vdW-DF2": {"on_each_member's_sign": {"agree": 5, "disagree": 0}, "on_each_pair's_order": {"agree": 4, "disagree": 0, "too_close_to_tell": 6}, "mean_difference": 0.0, "mean_absolute_difference_as_percent_of_the_mean_size": 0.3, "mean_absolute_difference_in_changes_between_members_as_percent_of_their_mean_size": 3.7}, "optB88-vdW against rev-vdW-DF2": {"on_each_member's_sign": {"agree": 5, "disagree": 0}, "on_each_pair's_order": {"agree": 4, "disagree": 0, "too_close_to_tell": 6}, "mean_difference": -0.01, "mean_absolute_difference_as_percent_of_the_mean_size": 0.4, "mean_absolute_difference_in_changes_between_members_as_percent_of_their_mean_size": 0.0}, "BEEF-vdW against rev-vdW-DF2": {"on_each_member's_sign": {"agree": 5, "disagree": 0}, "on_each_pair's_order": {"agree": 4, "disagree": 0, "too_close_to_tell": 6}, "mean_difference": 0.026, "mean_absolute_difference_as_percent_of_the_mean_size": 1.1, "mean_absolute_difference_in_changes_between_members_as_percent_of_their_mean_size": 2.7}}}]}